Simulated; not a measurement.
{"subject": "Segregation of Si to the Σ5 (210)[001] symmetric tilt boundary of Mo (bcc)", "series": ["Guests at the Σ5 (210)[001] symmetric tilt boundary of Mo (bcc), in which the guest changes", "Si at the grain boundaries of Mo (bcc), in which the boundary changes", "Si at the Σ5 (210)[001] symmetric tilt boundary of bcc metals, in which the host changes"], "method": "Plane-wave PAW r²SCAN, at a cutoff of 450 eV, with no spin–orbit coupling, zero-point energy or entropy. The periodic cell has 146 sites and one guest for every 0.89 nm² of the boundary, 7.0 Å from its images. Its size is fixed, and its second boundary, whose atoms are held, is 13.1 Å away. The learned potential PET-MAD proposed forms at the boundary from 118 starts. r²SCAN relaxed 8 of those forms, mostly the likeliest to be lowest. The perfect crystal, in a cell of 128 sites, was searched likewise. The starts had the guest both on sites and in holes, and an atom that it replaces goes to the perfect crystal. A guest beside a vacancy wasn't tried, and a large one may lie lower there. Relaxations ran to 0.015 eV/Å, looser than the program's default, on 4 k-points with a Gaussian smearing of 0.25 eV. Each energy is a single point on 24 k-points, at a smearing of 0.15 eV, with a search for lower electronic states, extrapolated to no smearing. In those the program solves a few k-points and interpolates to the rest, which isn't its default, and the search's trials take a coarser mesh. The other cells' meshes are about as dense. The other methods are such single points on r²SCAN's lowest structures, scaled to their own volume of Mo: PBEsol (300 eV, lengths × 0.9932) and RPBE (300 eV, lengths × 1.008). Neighbours are an element's atoms up to 1.25 times as far as its nearest. A segregation energy is a form's energy less that of the guest's lowest form in the perfect crystal, so a negative one means that the boundary binds it. Whether the guest would dissolve or precipitate isn't tested.", "known_errors": "In our tests on 14 cases in metals, twice the area moved the lowest segregation energy by 0.04 eV on average (6% of the mean size, and at most 0.20 eV), and the change in the work of separation by 0.05 eV on average (5% of the mean size, and at most 0.39 eV). Harder searches on other potentials found a form over 0.05 eV lower, in the bulk or at the boundary, in none of 40 random cases, and on the faces in 1 of 40.", "lab_check": "This sort missed its lab check, of segregation energies in metals. Differences between guests' enthalpies in one metal were off by 0.43 eV, or 139% of their measured size. The median of three of our higher-energy boundaries stood for a polycrystal. Ours is the lowest site's energy at 0 K, while a measurement is made hot, and averages over many sites.", "clean_boundary": {"method": "r²SCAN", "crystal": "bcc", "sigma": 5, "disorientation_deg": 36.87, "energy_J_m2": 2.16, "excess_volume_A": 0.24, "work_of_separation_J_m2": 4.6, "roomiest_hole_radius_A": 2.07, "roomiest_hole_radius_in_the_bulk_A": 1.76, "repeat_in_coincidence_cells": 4, "found_by": "A search of 8,089 trials on interatomic potentials, ranked by the learned PET-MAD, varied the grains' slide, the boundary's number of atoms and its repeat, at the crystal's composition. r²SCAN relaxed the lowest candidates, and this is the lowest of those that ended soundly, or the simplest that ties with it. Another form lies within 3% of its energy."}, "in_the_perfect_crystal": [{"form": "in place of Mo", "r²SCAN": {"site_without_the_guest": {"neighbours": "14 Mo at a mean 2.91 Å", "Voronoi_volume_A3": 15.6}, "guest_to_neighbours_A": {"Mo": [2.74, 2.74, 2.74, 2.74, 2.74, 2.74, 2.74, 2.74, 3.11, 3.11, 3.11, 3.11, 3.11, 3.11]}, "guest_Voronoi_volume_A3": 15.6, "largest_move_of_the_host_A": 0.04, "guest_Bader_charge_e": -0.56}}], "at_the_boundary": [{"form": "in place of Mo, 0.3 Å from the plane", "such_places_per_nm2": 2.25, "r²SCAN": {"site_without_the_guest": {"neighbours": "9 Mo at a mean 2.73 Å", "Voronoi_volume_A3": 15.8}, "guest_off_that_site_A": 0.57, "guest_to_neighbours_A": {"Mo": [2.48, 2.52, 2.52, 2.53, 2.54, 2.57, 2.62, 2.63, 2.8, 2.85]}, "guest_Voronoi_volume_A3": 13.2, "largest_move_of_the_host_A": 0.81, "guest_Bader_charge_e": -0.65, "segregation_energy_eV": -1.4}}, {"form": "in place of Mo, 0.6 Å from the plane", "such_places_per_nm2": 2.25, "r²SCAN": {"site_without_the_guest": {"neighbours": "9 Mo at a mean 2.75 Å", "Voronoi_volume_A3": 16.4}, "guest_off_that_site_A": 0.81, "guest_to_neighbours_A": {"Mo": [2.48, 2.52, 2.52, 2.53, 2.53, 2.57, 2.62, 2.63, 2.8, 2.85]}, "guest_Voronoi_volume_A3": 13.2, "largest_move_of_the_host_A": 0.77, "guest_Bader_charge_e": -0.65, "segregation_energy_eV": -1.39}}, {"form": "in place of Mo, 0.6 Å from the plane", "such_places_per_nm2": 1.13, "r²SCAN": {"site_without_the_guest": {"neighbours": "8 Mo at a mean 2.70 Å", "Voronoi_volume_A3": 16.4}, "guest_off_that_site_A": 1.12, "guest_to_neighbours_A": {"Mo": [2.48, 2.52, 2.52, 2.53, 2.54, 2.57, 2.62, 2.64, 2.8, 2.85]}, "guest_Voronoi_volume_A3": 13.2, "largest_move_of_the_host_A": 0.89, "guest_Bader_charge_e": -0.65, "segregation_energy_eV": -1.36}}, {"form": "in place of Mo, 2.5 Å from the plane (the tightest site)", "such_places_per_nm2": 2.25, "r²SCAN": {"site_without_the_guest": {"neighbours": "13 Mo at a mean 2.85 Å", "Voronoi_volume_A3": 15.2}, "guest_to_neighbours_A": {"Mo": [2.58, 2.59, 2.62, 2.62, 2.74, 2.74, 2.8, 2.8, 2.9, 2.99, 3.08, 3.1]}, "guest_Voronoi_volume_A3": 14.9, "largest_move_of_the_host_A": 0.18, "guest_Bader_charge_e": -0.55, "segregation_energy_eV": -0.51}}, {"form": "in place of Mo, 2.5 Å from the plane", "such_places_per_nm2": 2.25, "r²SCAN": {"site_without_the_guest": {"neighbours": "13 Mo at a mean 2.86 Å", "Voronoi_volume_A3": 15.4}, "guest_to_neighbours_A": {"Mo": [2.58, 2.59, 2.61, 2.63, 2.73, 2.74, 2.79, 2.81, 2.9, 2.98, 3.09, 3.1]}, "guest_Voronoi_volume_A3": 14.9, "largest_move_of_the_host_A": 0.48, "guest_Bader_charge_e": -0.55, "segregation_energy_eV": -0.49}}, {"form": "in place of Mo, 2.4 Å from the plane", "such_places_per_nm2": 2.25, "r²SCAN": {"site_without_the_guest": {"neighbours": "13 Mo at a mean 2.88 Å", "Voronoi_volume_A3": 15.8}, "guest_to_neighbours_A": {"Mo": [2.57, 2.59, 2.62, 2.62, 2.74, 2.74, 2.8, 2.81, 2.9, 2.98, 3.09, 3.11]}, "guest_Voronoi_volume_A3": 14.9, "largest_move_of_the_host_A": 0.8, "guest_Bader_charge_e": -0.55, "segregation_energy_eV": -0.48}}, {"form": "in place of Mo, 1.4 Å from the plane (the roomiest site)", "such_places_per_nm2": 2.25, "r²SCAN": {"site_without_the_guest": {"neighbours": "15 Mo at a mean 3.06 Å", "Voronoi_volume_A3": 18.1}, "guest_to_neighbours_A": {"Mo": [2.67, 2.67, 2.69, 2.7, 2.71, 2.74, 2.75, 3.09, 3.12, 3.13, 3.13]}, "guest_Voronoi_volume_A3": 17.0, "largest_move_of_the_host_A": 1.17, "guest_Bader_charge_e": -0.49, "segregation_energy_eV": 0.26}}], "lowest_form": {"segregation_energy_eV": {"r²SCAN": -1.4, "PBEsol": -1.27, "RPBE": -1.35}, "agreement": "The methods agree on the sign. In r²SCAN, PBEsol and RPBE the boundary binds the guest. They span 0.13 eV, or 9% of the largest."}, "cohesion": {"method": "The cell is parted at the weakest cut that was found for the clean boundary (others may be as weak) by 13 Å of vacuum, with a dipole correction, and relaxed. The change in the work of separation is the guest's energy on the faces less that in its lowest form at the boundary (Rice and Wang's measure), so a positive one strengthens it and a negative one embrittles it. This is ideal brittle parting, with no plasticity, and it matters only as far as the guest gathers there. r²SCAN relaxed 4 of the potential's forms on the faces. Some places that would also draw an added Mo atom out of the perfect crystal aren't counted for an added guest.", "lab_check": "This sort passed its lab check, of the sign of a guest's effect on cohesion in metals. Most of those measurements are loose, and the size of the change is unchecked.", "with_the_guest_in_its_lowest_form_on_or_just_under_either_face": {"form": "added, 0.5 Å beyond the outermost plane of a face", "r²SCAN": {"guest_to_neighbours_A": {"Mo": [2.51, 2.52, 2.6, 2.62, 2.74, 3.1]}, "largest_move_of_the_host_A": 0.15, "guest_Bader_charge_e": -0.61, "change_in_work_function_eV": 0.18, "segregation_energy_eV": -1.77}, "change_in_work_of_separation_eV_per_guest": {"r²SCAN": -0.37, "PBEsol": -0.32, "RPBE": -0.27}, "at_this_coverage": {"r²SCAN": {"J_m2": -0.07, "percent_of_the_clean_work": -1.5}}, "agreement": "The methods agree on the sign. In r²SCAN, PBEsol and RPBE it lowers the work of separation of the boundary. They span 0.10 eV, or 27% of the largest."}, "with_the_guest_left_where_that_cut_finds_it": {"form": "in place of Mo, in the outermost plane of a face", "r²SCAN": {"site_without_the_guest": {"neighbours": "5 Mo at a mean 2.63 Å"}, "guest_to_neighbours_A": {"Mo": [2.54, 2.54, 2.6, 2.61, 2.8, 3.06, 3.1]}, "largest_move_of_the_host_A": 0.1, "guest_Bader_charge_e": -0.59, "change_in_work_function_eV": 0.14, "segregation_energy_eV": -1.72}, "change_in_work_of_separation_eV_per_guest": {"r²SCAN": -0.32, "PBEsol": -0.32, "RPBE": -0.22}, "at_this_coverage": {"r²SCAN": {"J_m2": -0.06, "percent_of_the_clean_work": -1.3}}, "agreement": "The methods agree on the sign. In r²SCAN, PBEsol and RPBE it lowers the work of this parting, which isn't the easiest. They span 0.10 eV, or 31% of the largest."}}, "structure": {"about": "The lowest form at the boundary, relaxed in r²SCAN, in Å, from the guest outwards. The boundary is normal to z.", "cell": [[12.603, 0.0, 0.0], [0.0, 7.045, 0.0], [0.0, 0.0, 26.192]], "atoms": "Si 0.00 0.00 0.00; Mo 0.01 -1.83 1.68; Mo -1.52 0.77 -1.85; Mo 2.39 0.50 0.63; Mo 1.56 0.77 -1.84; Mo -2.42 0.50 0.60; Mo 0.01 2.57 -0.17; Mo -1.53 -2.08 -0.45; Mo 1.56 -2.08 -0.44; Mo 0.00 0.93 2.64; Mo 0.02 -1.38 -2.50; Mo -1.59 2.97 2.08; Mo 1.59 2.97 2.09; Mo -3.18 -1.91 1.64; Mo 3.19 -1.91 1.64; Mo 0.02 1.49 -3.86; Mo -1.59 -1.22 3.64; Mo 1.59 -1.21 3.64; Mo -3.11 -1.35 -2.45; Mo 3.15 -1.34 -2.44; Mo -3.11 2.87 -0.83; Mo 3.14 2.86 -0.82; Mo -3.18 0.89 3.01; Mo 3.18 0.89 3.03; Mo -1.55 -0.65 -4.58; Mo 1.61 -0.64 -4.56; Mo -1.55 -3.50 -3.10; Mo 1.59 -3.50 -3.09; Mo -4.63 0.79 -1.70; Mo 4.95 0.48 0.85; Mo 4.70 0.79 -1.67; Mo -4.98 0.48 0.82; Mo -4.68 -1.94 -0.42; Mo 4.72 -1.94 -0.41; Mo -3.13 1.50 -3.82; Mo 3.18 1.50 -3.81; Mo 0.00 -3.39 4.27; Mo -1.56 1.59 4.99; Mo 1.56 1.59 5.00; Mo 0.00 -0.54 5.68; Mo 0.02 -2.76 -5.25; Mo -4.71 2.94 2.10; Mo 4.72 2.95 2.11; Mo -4.74 -1.26 3.68; Mo 4.74 -1.26 3.69; Mo -3.16 -3.38 4.32; Mo 3.16 -3.38 4.33; Mo -4.70 -0.63 -4.50; Mo 1.60 2.19 -5.95; Mo -1.55 2.20 -5.97; Mo 4.75 -0.63 -4.49; Mo -3.15 -0.55 5.75; Mo 3.15 -0.55 5.77; Mo -4.71 -3.47 -3.06; Mo 4.75 -3.47 -3.04; Mo 0.03 0.09 -6.67; Mo -3.12 -2.74 -5.22; Mo 3.17 -2.74 -5.21; Mo -6.30 -1.96 1.65; Mo -6.28 -1.31 -2.42; Mo -6.29 2.83 -0.80; Mo -6.30 0.88 3.09; Mo -4.72 1.57 5.07; Mo 4.73 1.57 5.07; Mo -1.58 -2.67 6.42; Mo 1.58 -2.66 6.42; Mo -3.12 0.09 -6.65; Mo 3.18 0.10 -6.63; Mo 0.00 2.27 7.11; Mo -6.27 1.51 -3.78; Mo 1.60 -2.01 -7.34; Mo -1.55 -2.01 -7.37; Mo -4.70 2.20 -5.91; Mo 4.75 2.20 -5.89; Mo -1.57 0.16 7.83; Mo 1.57 0.16 7.85; Mo -3.15 2.26 7.15; Mo 3.15 2.27 7.17; Mo 6.30 -3.38 4.35; Mo -4.73 -2.68 6.46; Mo 4.72 -2.67 6.47; Mo 0.03 2.90 -8.08; Mo -6.30 -0.57 5.81; Mo -6.27 -2.73 -5.19; Mo 0.00 -1.95 8.49; Mo -4.70 -2.01 -7.30; Mo 4.76 -2.00 -7.28; Mo 1.61 0.83 -8.78; Mo -1.54 0.83 -8.82; Mo -3.11 2.90 -8.05; Mo 3.18 2.91 -8.03; Mo -6.27 0.10 -6.61; Mo -4.72 0.15 7.88; Mo 4.72 0.15 7.89; Mo -3.15 -1.96 8.53; Mo 3.15 -1.96 8.56; Mo 0.04 -1.30 -9.46; Mo -1.58 2.95 9.24; Mo 6.30 2.26 7.20; Mo 1.58 2.95 9.25; Mo -4.69 0.82 -8.75; Mo 4.76 0.83 -8.74; Mo 0.00 0.86 9.96; Mo 3.20 -1.29 -9.42; Mo -3.13 -1.30 -9.44; Mo -3.15 0.86 9.98; Mo 3.15 0.87 10.00; Mo -6.27 2.90 -8.01; Mo -1.56 -1.27 10.61; Mo 1.66 -3.42 -10.11; Mo 1.56 -1.26 10.63; Mo -4.74 2.94 9.28; Mo 6.30 -1.96 8.60; Mo 4.72 2.95 9.30; Mo -1.56 -3.40 -10.20; Mo 0.01 1.62 -11.08; Mo -6.28 -1.30 -9.39; Mo 3.16 1.56 -11.01; Mo -3.08 1.59 -11.05; Mo 1.63 -0.63 -11.45; Mo 4.76 -3.44 -10.00; Mo -1.56 -0.66 -11.47; Mo -4.71 -3.43 -10.03; Mo -4.71 -1.27 10.66; Mo -0.01 -3.41 11.22; Mo 4.72 -1.27 10.68; Mo 6.30 0.87 10.04; Mo -3.13 -3.41 11.25; Mo 3.10 -3.40 11.33; Mo -1.60 1.53 12.20; Mo -4.73 -0.63 -11.45; Mo 4.76 -0.59 -11.44; Mo 1.60 1.56 12.23; Mo -0.01 -0.59 12.66; Mo -6.25 1.53 -10.98; Mo 1.13 -3.05 -12.62; Mo -3.11 -0.63 12.67; Mo 3.13 -0.63 12.67; Mo -1.43 -3.05 -12.77; Mo 3.63 -3.05 -12.35; Mo -4.76 1.59 12.27; Mo 4.75 1.62 12.30; Mo -3.92 -3.14 -12.48; Mo -6.29 -3.38 11.43; Mo 6.19 -3.05 -12.19; Mo -6.28 -0.66 12.70"}, "run_times": ["relaxations with the learned potential PET-MAD, which propose the guest's sites, 3 runs (128 to 146 atoms): 60 to 446 s each on 16 vCPUs (AMD EPYC, Intel Xeon).", "r²SCAN relaxation, 20 runs (128 to 147 atoms): 150 to 1,682 s each on 8 vCPUs (AMD EPYC, Intel Xeon).", "r²SCAN single point, with a search for lower electronic states, in the DFT code, 2 runs (128 to 146 atoms): 340 to 1,284 s each on 16 vCPUs (AMD EPYC).", "r²SCAN single point, with a search for lower electronic states, in the DFT code, 10 runs (128 to 147 atoms): 38 to 68 s each on one H200.", "PBEsol stresses of the perfect crystal, for its lattice, in the DFT code (1 atoms): 5 s on 16 vCPUs (AMD EPYC).", "PBEsol single point, with a search for lower electronic states, in the DFT code, 6 runs (128 to 147 atoms): 21 to 35 s each on one H200.", "PBEsol single point, with a search for lower electronic states, in the DFT code (128 atoms): 144 s on 16 vCPUs (AMD EPYC).", "RPBE stresses of the perfect crystal, for its lattice, in the DFT code (1 atoms): 4 s on 16 vCPUs (AMD EPYC).", "RPBE single point, with a search for lower electronic states, in the DFT code, 6 runs (128 to 147 atoms): 19 to 27 s each on one H200.", "RPBE single point, with a search for lower electronic states, in the DFT code (128 atoms): 100 s on 16 vCPUs (AMD EPYC).", "r²SCAN relaxation, 6 runs (146 to 147 atoms): 13 to 22 s each on one H200.", "r²SCAN single point, with a search for lower electronic states, in the DFT code (146 atoms): 79 s on one H100."]}